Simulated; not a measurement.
{"series": "Ordered monolayers: R–PO(OH)₂ → RPO₃H* + ½ H₂; bare Cu(100); 2.63 molecules per nm²", "what_changes": "the tail", "about": "These values are gathered from the members' own records, and the series may have further members that aren't given here. A pair of members is compared in the methods that have both. The methods disagree on it if two put it in opposite orders, each by more than any stated margin, and it's otherwise too close to tell if one is within that margin. Signs are counted likewise. A percentage is null where the mean size is within the margin. Agreement between methods doesn't show that they're right.", "quantities": [{"quantity": "the energy of the equation, per molecule, in eV", "methods_and_checks": ["Plane-wave PAW DFT in VASP 6.6.1, at 0 K with no vibrations. rev-vdW-DF2 relaxed the structures, and r²SCAN+rVV10, optB88-vdW and BEEF-vdW are single points on those. These calculations missed our marks against measured monolayers, as their changes of work function are off by 69 to 87%, mostly too negative, and their energies are unchecked. A second, harder search of 55 random layers found a packing over 0.1 eV lower for 3 of them, by up to 0.3 eV (16%). It moved their changes of work function, which depend strongly on the packing, by about 0.14 eV (12%) on average, and by up to 1.6 eV."], "members": [{"member": "R = 1H,1H,2H,2H-perfluorohexyl", "rev-vdW-DF2": -1.88, "r²SCAN+rVV10": -2.34, "optB88-vdW": -2.21, "BEEF-vdW": -1.53}, {"member": "R = pentafluorophenyl", "rev-vdW-DF2": -1.83, "r²SCAN+rVV10": -2.23, "optB88-vdW": -2.07, "BEEF-vdW": -1.38}, {"member": "R = 1H,1H,2H,2H-perfluorodecyl", "rev-vdW-DF2": -2.22, "r²SCAN+rVV10": -2.69, "optB88-vdW": -2.81, "BEEF-vdW": -2.05}], "agreement": {"margin": 0.1, "all methods": {"on_each_member's_sign": {"agree": 3, "disagree": 0}, "on_each_pair's_order": {"agree": 2, "disagree": 0, "too_close_to_tell": 1}}, "r²SCAN+rVV10 against rev-vdW-DF2": {"on_each_member's_sign": {"agree": 3, "disagree": 0}, "on_each_pair's_order": {"agree": 2, "disagree": 0, "too_close_to_tell": 1}, "mean_difference": -0.443, "mean_absolute_difference_as_percent_of_the_mean_size": 22.4, "mean_absolute_difference_in_changes_between_members_as_percent_of_their_mean_size": 17.9}, "optB88-vdW against rev-vdW-DF2": {"on_each_member's_sign": {"agree": 3, "disagree": 0}, "on_each_pair's_order": {"agree": 2, "disagree": 0, "too_close_to_tell": 1}, "mean_difference": -0.387, "mean_absolute_difference_as_percent_of_the_mean_size": 19.6, "mean_absolute_difference_in_changes_between_members_as_percent_of_their_mean_size": 89.7}, "BEEF-vdW against rev-vdW-DF2": {"on_each_member's_sign": {"agree": 3, "disagree": 0}, "on_each_pair's_order": {"agree": 2, "disagree": 0, "too_close_to_tell": 1}, "mean_difference": 0.323, "mean_absolute_difference_as_percent_of_the_mean_size": 16.4, "mean_absolute_difference_in_changes_between_members_as_percent_of_their_mean_size": 71.8}}}, {"quantity": "the change of work function, in eV", "methods_and_checks": ["Plane-wave PAW DFT in VASP 6.6.1, at 0 K with no vibrations. rev-vdW-DF2 relaxed the structures, and r²SCAN+rVV10, optB88-vdW and BEEF-vdW are single points on those. These calculations missed our marks against measured monolayers, as their changes of work function are off by 69 to 87%, mostly too negative, and their energies are unchecked. A second, harder search of 55 random layers found a packing over 0.1 eV lower for 3 of them, by up to 0.3 eV (16%). It moved their changes of work function, which depend strongly on the packing, by about 0.14 eV (12%) on average, and by up to 1.6 eV."], "members": [{"member": "R = 1H,1H,2H,2H-perfluorohexyl", "rev-vdW-DF2": -0.67, "r²SCAN+rVV10": -0.71, "optB88-vdW": -0.64, "BEEF-vdW": -0.53}, {"member": "R = pentafluorophenyl", "rev-vdW-DF2": -0.16, "r²SCAN+rVV10": -0.23, "optB88-vdW": -0.12, "BEEF-vdW": 0.02}, {"member": "R = 1H,1H,2H,2H-perfluorodecyl", "rev-vdW-DF2": 0.27, "r²SCAN+rVV10": 0.26, "optB88-vdW": 0.31, "BEEF-vdW": 0.42}], "agreement": {"margin": 0.3, "all methods": {"on_each_member's_sign": {"agree": 1, "disagree": 0, "too_close_to_tell": 2}, "on_each_pair's_order": {"agree": 3, "disagree": 0}}, "r²SCAN+rVV10 against rev-vdW-DF2": {"on_each_member's_sign": {"agree": 1, "disagree": 0, "too_close_to_tell": 2}, "on_each_pair's_order": {"agree": 3, "disagree": 0}, "mean_difference": -0.04, "mean_absolute_difference_as_percent_of_the_mean_size": 10.9, "mean_absolute_difference_in_changes_between_members_as_percent_of_their_mean_size": 6.4}, "optB88-vdW against rev-vdW-DF2": {"on_each_member's_sign": {"agree": 1, "disagree": 0, "too_close_to_tell": 2}, "on_each_pair's_order": {"agree": 3, "disagree": 0}, "mean_difference": 0.0367, "mean_absolute_difference_as_percent_of_the_mean_size": 10.0, "mean_absolute_difference_in_changes_between_members_as_percent_of_their_mean_size": 1.1}, "BEEF-vdW against rev-vdW-DF2": {"on_each_member's_sign": {"agree": 1, "disagree": 0, "too_close_to_tell": 2}, "on_each_pair's_order": {"agree": 3, "disagree": 0}, "mean_difference": 0.157, "mean_absolute_difference_as_percent_of_the_mean_size": 42.7, "mean_absolute_difference_in_changes_between_members_as_percent_of_their_mean_size": 4.3}}}]}